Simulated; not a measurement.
{"property": "energy of slip along a plane", "host": "Ir3Ta", "host_structure": "L1₂", "slip": "slip by 1/6[1 1 -2] on (1 1 1)", "series": ["The slip by 1/6[1 1 -2] on (1 1 1) in L1₂ crystals", "Slip in L1₂ Ir3Ta"], "definition": "It's the generalised stacking-fault energy: the excess over the perfect crystal, for each unit of area, as the crystal above a plane slips on that below. Its highest value is the unstable fault energy, and isn't a dislocation's Peierls barrier. On the straight path the atoms and the cell relax only along the normal. No atom relaxes along the vector, and the plane keeps its smallest cell, so a lower route may exist. Where the plane has unlike gaps between its layers of atoms, the curve is for one of them, which the structure shows.", "method": "r²SCAN, with plane waves and PAW, in a leaning periodic cell of 40 atoms with no vacuum, and one slip plane in its 23 Å. The learned potential PET-MAD mapped 77 shifts, up to 0.6 Å to either side of the straight path. It found no route over 4% lower, and r²SCAN's top fell by under 2% when it was shaken and freed sideways. The plane waves faded out smoothly about a cutoff of 570 eV, with Gaussian smearing of 0.2 eV, and energies are taken to zero width. It was relaxed on 10×10×3 k-points, and its energy is on 15×15×4. The DFT code's search for lower electronic states ran on each final structure, on the coarser mesh, and included magnetic ones. PBEsol, RPBE and LDA repeated the highest points and the end as single points on r²SCAN's structures, at 330, 330 and 330 eV. The structures were scaled by 0.996 for PBEsol, 1.010 for RPBE and 0.991 for LDA, which brings the pure host to that functional's own volume. There is no spin–orbit coupling, and no vibration or temperature. Neighbours are listed out to 3.36 Å, or to 1.22 times the nearest one's distance if that is more.", "known_errors": "The energy of slip hasn't been checked against measurements. Cells half as long again moved six curves' tops by 0.3% on average. A search on a wider grid, with about four times the points, found no lower unbroken path for any of 20 curves drawn at random.", "geometry_r2SCAN": {"vector_in_the_printed_cells_ang": [-1.379, -0.796, 0.0], "its_length_ang": 1.592, "gap_between_the_atomic_planes_ang": 2.251}, "straight_path": {"highest_energy_mJ_per_m2": {"r2SCAN": 1009, "PBEsol": 973, "RPBE": 881, "LDA": 989}, "agreement": "The methods agree on the sign. They span 128, or 13% of their mean size.", "its_share_of_the_vector": 0.64, "steepest_slope_r2SCAN_GPa": 16.07, "curve_r2SCAN": {"share_of_the_vector": [0.1, 0.2, 0.3, 0.4, 0.5, 0.6, 0.64, 0.7, 0.8, 0.9, 1.0], "energy_mJ_per_m2": [83.5, 288, 540, 773, 936, 1005, 1009, 996, 952, 924, 978], "restoring_stress_GPa": [9.77, 15.0, 15.68, 12.62, 7.02, 1.37, -0.46, -2.44, -3.14, 0.08, 7.19], "expansion_along_the_normal_ang": [0.01, 0.02, 0.04, 0.05, 0.06, 0.06, 0.06, 0.05, 0.03, 0.01, 0.01], "shortest_distance_across_the_plane_ang": ["Ta–Ir 2.72", "Ta–Ir 2.71", "Ta–Ir 2.72", "Ir–Ir 2.72", "Ir–Ir 2.73", "Ir–Ir 2.73", "Ir–Ir 2.72", "Ir–Ir 2.72", "Ir–Ir 2.71", "Ir–Ir 2.72", "Ir–Ir 2.72"]}, "at_the_highest_point_r2SCAN": {"on_the_coarser_mesh_mJ_per_m2": 1010, "nearest_inequivalent_atoms": [{"element": "Ir", "height_ang": -3.41, "neighbours_ang": "1 Ta at 2.735, 2 Ir at 2.745, 2 Ir at 2.751, 4 Ir at 2.757, 3 Ta at 2.758", "bader_charge_e": -0.59}, {"element": "Ir", "height_ang": -3.4, "neighbours_ang": "1 Ta at 2.728, 1 Ir at 2.744, 2 Ir at 2.752, 5 Ir at 2.757, 2 Ta at 2.758, 1 Ta at 2.765", "bader_charge_e": -0.59}, {"element": "Ta", "height_ang": -3.35, "neighbours_ang": "2 Ir at 2.702, 1 Ir at 2.709, 6 Ir at 2.758, 3 Ir at 2.796", "bader_charge_e": 1.8}, {"element": "Ta", "height_ang": -1.18, "neighbours_ang": "2 Ir at 2.728, 1 Ir at 2.735, 2 Ir at 2.749, 6 Ir at 2.757, 1 Ta at 3.224", "bader_charge_e": 1.75}, {"element": "Ir", "height_ang": -1.16, "neighbours_ang": "1 Ta at 2.702, 1 Ir at 2.724, 1 Ir at 2.744, 1 Ta at 2.749, 1 Ir at 2.751, 4 Ir at 2.757, 2 Ta at 2.757, 1 Ir at 3.194", "bader_charge_e": -0.66}, {"element": "Ir", "height_ang": -1.15, "neighbours_ang": "1 Ta at 2.709, 2 Ir at 2.724, 2 Ir at 2.752, 4 Ir at 2.757, 2 Ta at 2.757, 1 Ir at 3.180", "bader_charge_e": -0.48}], "cell_ang": [[5.514, 0.0, 0.0], [2.757, 4.775, 0.0], [1.875, 1.082, 22.568]], "atoms_ang": ["Ir 4.136 3.980 1.098", "Ir 5.514 1.592 1.098", "Ir 6.893 3.980 1.096", "Ta 2.757 1.592 1.092", "Ir 4.136 0.796 3.348", "Ir 2.757 3.184 3.348", "Ir 1.379 0.796 3.348", "Ta 5.514 3.184 3.361", "Ir 6.893 2.388 5.602", "Ir 5.514 4.775 5.602", "Ir 4.136 2.388 5.596", "Ta 8.271 4.775 5.586", "Ir 4.136 3.980 7.847", "Ir 5.514 1.592 7.847", "Ir 6.893 3.980 7.838", "Ta 2.757 1.592 7.898", "Ir 4.136 0.796 10.082", "Ir 2.757 3.184 10.082", "Ir 1.379 0.796 10.091", "Ta 5.514 3.184 10.062", "Ir 6.011 1.878 12.430", "Ir 4.632 4.266 12.430", "Ir 3.253 1.878 12.421", "Ta 7.389 4.266 12.450", "Ir 3.253 3.470 14.665", "Ir 4.632 1.082 14.665", "Ir 6.011 3.470 14.674", "Ta 1.875 1.082 14.613", "Ir 6.011 5.062 16.910", "Ir 7.389 2.674 16.910", "Ir 8.768 5.062 16.916", "Ta 4.632 2.674 16.926", "Ir 6.011 1.878 19.164", "Ir 4.632 4.266 19.164", "Ir 3.253 1.878 19.163", "Ta 7.389 4.266 19.151", "Ir 3.253 3.470 21.414", "Ir 4.632 1.082 21.414", "Ir 6.011 3.470 21.415", "Ta 1.875 1.082 21.420"]}}, "straight_path's_end": "It still bears a restoring stress of +7.2 GPa in r²SCAN, so it isn't at a minimum, and its energy would fall if it relaxed along the vector.", "energy_at_the_straight_path's_end_mJ_per_m2": {"r2SCAN": 978, "PBEsol": 896, "RPBE": 840, "LDA": 911}, "perfect_crystal_r2SCAN": {"space_group": "Pm-3m (221)", "unstrained_cell_to_which_the_indices_refer": {"a_ang": 3.899, "b_ang": 3.899, "c_ang": 3.899, "alpha": 90.0, "beta": 90.0, "gamma": 90.0}, "bulk_modulus_at_fixed_shape_and_sites_GPa": 349, "atoms": [{"element": "Ir", "neighbours_ang": "8 Ir at 2.757, 4 Ta at 2.757", "bader_charge_e": -0.6}, {"element": "Ta", "neighbours_ang": "12 Ir at 2.757", "bader_charge_e": 1.8}]}, "run_times": ["r²SCAN relaxation of the perfect crystal, in the DFT code (4 atoms): 40 s on 8 vCPUs (AMD EPYC).", "a search of paths of slip on the learned potential PET-MAD (24 atoms): 42 s on 16 vCPUs (AMD EPYC).", "r²SCAN single points of the perfect crystal, in the DFT code (40 atoms): 2,404 s on 8 vCPUs (AMD EPYC 9755).", "r²SCAN relaxations and single points along a slip, in the DFT code, 11 runs (40 atoms): 1,436 to 1,961 s each on 16 vCPUs (AMD EPYC 9755, Intel Xeon 6975P-C).", "r²SCAN relaxations and single points along a slip, in the DFT code (40 atoms): 97 s on one H100.", "PBEsol search for the perfect crystal's volume, in the DFT code (4 atoms): 6 s on 8 vCPUs (AMD EPYC).", "PBEsol single points on r²SCAN's structures, in the DFT code (40 atoms): 920 s on 16 vCPUs (AMD EPYC 9755).", "RPBE search for the perfect crystal's volume, in the DFT code (4 atoms): 7 s on 8 vCPUs (AMD EPYC).", "RPBE single points on r²SCAN's structures, in the DFT code (40 atoms): 917 s on 16 vCPUs (AMD EPYC 9755).", "LDA search for the perfect crystal's volume, in the DFT code (4 atoms): 5 s on 8 vCPUs (AMD EPYC).", "LDA single points on r²SCAN's structures, in the DFT code (40 atoms): 795 s on 16 vCPUs (AMD EPYC 9755)."]}